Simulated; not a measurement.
{"series": "The 180° wall on (010), with the tetragonal pattern reversed and the polar layers in register, which is locally Pbca, moving so that the threefold oxygens pass through the cations' plane, into the next tetrahedron along c, with Gd in place of a cation, with a charge of −1, at (0, 0, 0) of the non-polar parent's cell, in a supercell of 168 sites", "what_changes": "the crystal", "about": "These values are gathered from the members' own records, and the series may have further members that aren't given here. A pair of members is compared in the methods that have both. The methods disagree on it if two put it in opposite orders, each by more than any stated margin, and it's otherwise too close to tell if one is within that margin. Signs are counted likewise. A percentage is null where the mean size is within the margin. Agreement between methods doesn't show that they're right.", "quantities": [{"quantity": "the defect's binding energy to the wall, in eV", "methods_and_checks": ["Plane-wave PAW DFT at 0 K in the DFT code. The structures are r²SCAN+rVV10's, and the other methods are single points on those, scaled to their own lattices. No measured binding energy was found. In cells of 1.5 to 2.25 times the area, those of 54 cases in wurtzites changed on average by 7% of their mean size (one more took another form), three in PbTiO₃ by 27% and nine in HfO₂ by 23%."], "members": [{"member": "HfO₂", "r²SCAN+rVV10": 0.052, "r²SCAN": 0.054, "PBEsol": 0.048, "LDA": 0.045, "HSE06": 0.054}, {"member": "Hf₀.₅Zr₀.₅O₂ (ordered, in planes that alternate along c)", "r²SCAN+rVV10": 0.051, "r²SCAN": 0.054, "PBEsol": 0.048, "LDA": 0.044, "HSE06": 0.057}, {"member": "ZrO₂", "r²SCAN+rVV10": 0.053, "r²SCAN": 0.055, "PBEsol": 0.049, "LDA": 0.044, "HSE06": 0.057}], "agreement": {"margin": 0.02, "all methods": {"on_each_member's_sign": {"agree": 3, "disagree": 0}, "on_each_pair's_order": {"agree": 0, "disagree": 0, "too_close_to_tell": 3}}, "r²SCAN against r²SCAN+rVV10": {"on_each_member's_sign": {"agree": 3, "disagree": 0}, "on_each_pair's_order": {"agree": 0, "disagree": 0, "too_close_to_tell": 3}, "mean_difference": 0.00233, "mean_absolute_difference_as_percent_of_the_mean_size": 4.5, "mean_absolute_difference_in_changes_between_members_as_percent_of_their_mean_size": null}, "PBEsol against r²SCAN+rVV10": {"on_each_member's_sign": {"agree": 3, "disagree": 0}, "on_each_pair's_order": {"agree": 0, "disagree": 0, "too_close_to_tell": 3}, "mean_difference": -0.00367, "mean_absolute_difference_as_percent_of_the_mean_size": 7.1, "mean_absolute_difference_in_changes_between_members_as_percent_of_their_mean_size": null}, "LDA against r²SCAN+rVV10": {"on_each_member's_sign": {"agree": 3, "disagree": 0}, "on_each_pair's_order": {"agree": 0, "disagree": 0, "too_close_to_tell": 3}, "mean_difference": -0.00767, "mean_absolute_difference_as_percent_of_the_mean_size": 14.7, "mean_absolute_difference_in_changes_between_members_as_percent_of_their_mean_size": null}, "HSE06 against r²SCAN+rVV10": {"on_each_member's_sign": {"agree": 3, "disagree": 0}, "on_each_pair's_order": {"agree": 0, "disagree": 0, "too_close_to_tell": 3}, "mean_difference": 0.004, "mean_absolute_difference_as_percent_of_the_mean_size": 7.7, "mean_absolute_difference_in_changes_between_members_as_percent_of_their_mean_size": null}}}, {"quantity": "the barrier of the step through the defect, as the mean of its two directions, less the clean wall's, in eV", "methods_and_checks": ["Plane-wave PAW DFT at 0 K in the DFT code. The structures are r²SCAN+rVV10's, and the other methods are single points on those, scaled to their own lattices. These barriers are for a periodic cell, and none has been checked against a measurement. In AlN eight defects' effects on one changed by 100% of their mean size, on average, in a cell of twice the area."], "members": [{"member": "HfO₂", "r²SCAN+rVV10": 0.082, "r²SCAN": 0.105, "PBEsol": 0.082, "LDA": 0.054, "HSE06": 0.106}, {"member": "Hf₀.₅Zr₀.₅O₂ (ordered, in planes that alternate along c)", "r²SCAN+rVV10": 0.087, "r²SCAN": 0.109, "PBEsol": 0.086, "LDA": 0.056, "HSE06": 0.117}, {"member": "ZrO₂", "r²SCAN+rVV10": 0.067, "r²SCAN": 0.088, "PBEsol": 0.071, "LDA": 0.045, "HSE06": 0.099}], "agreement": {"margin": 0.02, "all methods": {"on_each_member's_sign": {"agree": 3, "disagree": 0}, "on_each_pair's_order": {"agree": 0, "disagree": 0, "too_close_to_tell": 3}}, "r²SCAN against r²SCAN+rVV10": {"on_each_member's_sign": {"agree": 3, "disagree": 0}, "on_each_pair's_order": {"agree": 0, "disagree": 0, "too_close_to_tell": 3}, "mean_difference": 0.022, "mean_absolute_difference_as_percent_of_the_mean_size": 28.0, "mean_absolute_difference_in_changes_between_members_as_percent_of_their_mean_size": null}, "PBEsol against r²SCAN+rVV10": {"on_each_member's_sign": {"agree": 3, "disagree": 0}, "on_each_pair's_order": {"agree": 0, "disagree": 0, "too_close_to_tell": 3}, "mean_difference": 0.001, "mean_absolute_difference_as_percent_of_the_mean_size": 2.1, "mean_absolute_difference_in_changes_between_members_as_percent_of_their_mean_size": null}, "LDA against r²SCAN+rVV10": {"on_each_member's_sign": {"agree": 3, "disagree": 0}, "on_each_pair's_order": {"agree": 0, "disagree": 0, "too_close_to_tell": 3}, "mean_difference": -0.027, "mean_absolute_difference_as_percent_of_the_mean_size": 34.3, "mean_absolute_difference_in_changes_between_members_as_percent_of_their_mean_size": null}, "HSE06 against r²SCAN+rVV10": {"on_each_member's_sign": {"agree": 3, "disagree": 0}, "on_each_pair's_order": {"agree": 0, "disagree": 0, "too_close_to_tell": 3}, "mean_difference": 0.0287, "mean_absolute_difference_as_percent_of_the_mean_size": 36.4, "mean_absolute_difference_in_changes_between_members_as_percent_of_their_mean_size": null}}}, {"quantity": "the highest climb to pass the defect, in the harder direction, less the clean wall's barrier, in eV", "methods_and_checks": ["Plane-wave PAW DFT at 0 K in the DFT code. The structures are r²SCAN+rVV10's, and the other methods are single points on those, scaled to their own lattices. These barriers are for a periodic cell, and none has been checked against a measurement. In AlN eight defects' effects on one changed by 100% of their mean size, on average, in a cell of twice the area."], "members": [{"member": "HfO₂", "r²SCAN+rVV10": 0.138, "r²SCAN": 0.134, "PBEsol": 0.132, "LDA": 0.137, "HSE06": 0.13}, {"member": "Hf₀.₅Zr₀.₅O₂ (ordered, in planes that alternate along c)", "r²SCAN+rVV10": 0.123, "r²SCAN": 0.133, "PBEsol": 0.118, "LDA": 0.122, "HSE06": 0.137}, {"member": "ZrO₂", "r²SCAN+rVV10": 0.101, "r²SCAN": 0.107, "PBEsol": 0.097, "LDA": 0.101, "HSE06": 0.114}], "agreement": {"margin": 0.02, "all methods": {"on_each_member's_sign": {"agree": 3, "disagree": 0}, "on_each_pair's_order": {"agree": 1, "disagree": 0, "too_close_to_tell": 2}}, "r²SCAN against r²SCAN+rVV10": {"on_each_member's_sign": {"agree": 3, "disagree": 0}, "on_each_pair's_order": {"agree": 2, "disagree": 0, "too_close_to_tell": 1}, "mean_difference": 0.004, "mean_absolute_difference_as_percent_of_the_mean_size": 5.5, "mean_absolute_difference_in_changes_between_members_as_percent_of_their_mean_size": 37.8}, "PBEsol against r²SCAN+rVV10": {"on_each_member's_sign": {"agree": 3, "disagree": 0}, "on_each_pair's_order": {"agree": 2, "disagree": 0, "too_close_to_tell": 1}, "mean_difference": -0.005, "mean_absolute_difference_as_percent_of_the_mean_size": 4.1, "mean_absolute_difference_in_changes_between_members_as_percent_of_their_mean_size": 5.4}, "LDA against r²SCAN+rVV10": {"on_each_member's_sign": {"agree": 3, "disagree": 0}, "on_each_pair's_order": {"agree": 2, "disagree": 0, "too_close_to_tell": 1}, "mean_difference": -0.000667, "mean_absolute_difference_as_percent_of_the_mean_size": 0.6, "mean_absolute_difference_in_changes_between_members_as_percent_of_their_mean_size": 2.7}, "HSE06 against r²SCAN+rVV10": {"on_each_member's_sign": {"agree": 3, "disagree": 0}, "on_each_pair's_order": {"agree": 1, "disagree": 0, "too_close_to_tell": 2}, "mean_difference": 0.00633, "mean_absolute_difference_as_percent_of_the_mean_size": 9.7, "mean_absolute_difference_in_changes_between_members_as_percent_of_their_mean_size": 59.5}}}]}